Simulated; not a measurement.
{"property": "how strain changes a point defect's energies", "host": "wurtzite AlN", "formula": "AlN", "defect": "Ge on a site of Al paired with Hf on a site of Al", "symbol": "Ge_Al–Hf_Al", "method": "Plane-wave PAW DFT, in a supercell of 300 sites with one k-point at Γ, Gaussian smearing of 0.01 eV and no symmetry, at 0 K and without vibrations, dispersion or spin–orbit coupling. Each charge starts from its own lowest site, structure and spin, which a search of many sites, rebonded shapes and random moves had found in r²SCAN and HSE06, without strain and with an older build. HSE06 relaxed the atoms to 0.005 eV/Å without strain, and to 0.01 at each strain of the series. DD-r²SCAN and r²SCAN each moved the atoms again, without strain. Each method has its own lattice and elastic constants, and its cutoff's middle is 510 eV in HSE06, 570 eV in DD-r²SCAN and 570 eV in r²SCAN. DD-r²SCAN is a dielectric-dependent global hybrid on r²SCAN, whose 23.6% of exact exchange is the inverse of r²SCAN's optical permittivity. G₀W₀ gives only the slope of the host's gap, on r²SCAN's orbitals and lattice and among 6×6×2 k-points, and warned that its gap or screening isn't converged. Each relaxed cell was searched for lower electronic states, with an open shell's net spin held. A strained one starts from the unstrained structure and magnetic order, so another form may come lower under strain. Dipoles come from the stress less the perfect supercell's, averaged over the defect's own symmetry. Charged formation energies have Kumagai and Oba's correction, with r²SCAN's static permittivity and its slope in the strain. Their dipoles take the band edge's own slope, in place of the program's estimated offset.", "known_error": "Against measurements, and as a share of their mean size, HSE06 missed the volumes of 12 dopants in Si, Ge, GaAs and diamond by 20% on average, the pressure shifts of 16 levels in Si, Ge, GaAs and InP by 19%, and the traceless dipoles of 6 defects in Si and diamond by 26%, with every clear sign right. Most of those levels' shifts are largely the band's own. No other host was checked, and so no oxide or nitride.", "definitions": "Strain and stress are positive in tension. The conventional cell's a lies along x and its b in the plane of x and y, and tensors are listed as xx, yy, zz, yz, xz and xy. The elastic dipole is minus the formation energy's slope in the strain, with the atoms' chemical potentials fixed. The relaxation volume is that energy's slope in the pressure, where 1 Å³ is 6.24 meV/GPa. It's the crystal's change of volume at a fixed number of sites. An atom's listed neighbours are only its nearest, and may leave out bonds that are over about a tenth longer. A charged defect's values depend on where its electrons go, and have the Fermi level tied to the valence band's top unless they name the conduction band. Where a strain splits either edge, dipoles and slopes take its mean, while the series takes the highest valence state and the lowest conduction one. Under biaxial strain the crystal is a film on the named plane with a free face, and under uniaxial stress a bar along the named direction with free sides, both by linear elasticity. Slopes are for the printed orientation under each equivalent plane or direction. The series takes at each sign the one that lowers the energy most, as if the defect could turn. Each charge is oriented and turned by itself, so the difference of two charges' printed slopes needn't be a level's. The values hold only for the printed form and its copies under the host's symmetry. Any form on an unlike site or along an unlike bond (basal instead of along c, or the reverse) wasn't strained, though it can lie close in energy and have slopes of the other sign.", "notes": ["By the search it can also take the charge +2, at which it wasn't strained."], "host_crystal": {"space_group": "P6_3mc", "a_b_c_Å": {"HSE06": [3.105, 3.105, 4.968], "DD-r²SCAN": [3.094, 3.094, 4.951], "r²SCAN": [3.107, 3.107, 4.979]}, "volume_per_atom_Å3": {"HSE06": 10.37, "DD-r²SCAN": 10.26, "r²SCAN": 10.41}, "bulk_modulus_GPa": {"HSE06": 212, "DD-r²SCAN": 220, "r²SCAN": 210}, "elastic_constants_in_HSE06_GPa": {"C11": 406, "C12": 140, "C13": 110, "C33": 381, "C44": 123, "C66": 133}, "band_gap_eV": {"HSE06": 5.62, "DD-r²SCAN": 6.79, "r²SCAN": 4.91}, "gap_under_pressure_meV_per_GPa": {"HSE06": 43.7, "DD-r²SCAN": 43.8, "r²SCAN": 42.1, "G₀W₀": 47.5}, "dipole_to_add_per_unit_charge_for_the_conduction_band_in_HSE06_eV": [12.2, 12.2, 4.4, 0.0, 0.0, 0.0]}, "states": [{"charge": 0, "net_spin_μB": 0, "structure_in_HSE06": {"point_group_within_0.1_Å": "m", "in_words": "One Hf has 4 N at 2.00 to 2.11 Å and 1 Ge at 2.78 Å, and lies 0.18 Å from a site of Al, which in the perfect crystal has 4 neighbours at a mean 1.89 Å. One Ge has 3 N at 1.95 to 1.96 Å and 1 Hf at 2.78 Å, and lies 0.15 Å from a site of Al, which in the perfect crystal has 4 neighbours at a mean 1.89 Å. One N lies between the sites, with 2 Al at 1.80 Å, 1 Hf at 2.00 Å and 1 Al at 2.00 Å. A site of N, which in the perfect crystal has 4 neighbours at a mean 1.89 Å, is empty, with 1 Hf at 1.72 Å, 1 Ge at 1.88 Å and 2 Al at 2.08 Å from its middle.", "nearest_atoms_Å": ["Ge 0.20 0.11 -1.74", "N 0.58 0.34 1.02", "Hf -1.11 -0.64 0.59", "Al 2.03 -0.72 0.90", "Al 0.39 2.12 0.90", "N 1.84 -0.70 -2.40", "N 0.32 1.95 -2.40", "N -1.36 -0.79 -2.53", "Al 0.41 0.24 3.02", "N -2.87 0.27 0.05", "N -1.20 -2.62 0.05", "N -1.27 -0.73 2.70"]}, "Bader_charges_and_volumes_in_HSE06": "Hf +2.34 e and 11.2 Å³; Ge +1.10 e and 13.5 Å³; N -2.26 e and 14.2 Å³; the perfect host's Al +2.48 e and 3.7 Å³; the perfect host's N -2.48 e and 17.0 Å³", "elastic_dipole_eV": {"HSE06": [17.5, 18.6, 21.0, 3.8, 6.6, -0.9], "DD-r²SCAN": [18.0, 19.1, 21.8, 4.1, 7.1, -0.9], "r²SCAN": [17.5, 18.5, 21.1, 3.8, 6.5, -0.9]}, "relaxation_volume_Å3": {"HSE06": 14.5, "DD-r²SCAN": 14.4, "r²SCAN": 14.6}, "slopes_of_the_formation_energy": {"meV_per_%_of_biaxial_strain": {"(0 0 1)": {"HSE06": -239, "DD-r²SCAN": -248, "r²SCAN": -244}}, "meV_per_%_of_strain_under_uniaxial_stress": {"[1 0 0], [1 1 0]": {"HSE06": -78, "DD-r²SCAN": -81, "r²SCAN": -80}, "[0 1 0]": {"HSE06": -99, "DD-r²SCAN": -102, "r²SCAN": -101}}}}, {"charge": -1, "net_spin_μB": 1, "structure_in_HSE06": {"point_group_within_0.04_Å": "m", "in_words": "One Hf has 4 N at 2.01 to 2.24 Å and 1 Ge at 2.59 Å, and lies 0.33 Å from a site of Al, which in the perfect crystal has 4 neighbours at a mean 1.89 Å. One Ge has 3 N at 1.99 to 2.00 Å and 1 Hf at 2.59 Å, and lies 0.17 Å from a site of Al, which in the perfect crystal has 4 neighbours at a mean 1.89 Å. One N lies between the sites, with 2 Al at 1.79 Å, 1 Al at 1.97 Å and 1 Hf at 2.01 Å. A site of N, which in the perfect crystal has 4 neighbours at a mean 1.89 Å, is empty, with 1 Hf at 1.62 Å, 1 Ge at 1.84 Å and 2 Al at 2.07 Å from its middle. The largest moments, in μB, are 0.37 on Hf and 0.14 on Ge.", "nearest_atoms_Å": ["Ge 0.17 0.10 -1.69", "N 0.59 0.34 1.06", "Hf -1.07 -0.62 0.47", "Al 2.00 -0.74 0.91", "Al 0.36 2.11 0.91", "Al 0.37 0.22 3.01", "N -1.40 -0.81 -2.49", "N 1.85 -0.70 -2.40", "N 0.32 1.96 -2.40", "N -2.94 0.26 0.09", "N -1.25 -2.68 0.09", "N -1.28 -0.74 2.70"]}, "Bader_charges_and_volumes_in_HSE06": "Hf +2.11 e and 11.9 Å³; Ge +0.88 e and 14.0 Å³; N -2.28 e and 14.1 Å³", "elastic_dipole_eV": {"HSE06": [23.6, 23.7, 15.5, 3.0, 5.2, -0.1], "DD-r²SCAN": [24.3, 24.4, 16.1, 3.2, 5.5, -0.1], "r²SCAN": [23.4, 23.4, 15.3, 3.0, 5.2, -0.1]}, "relaxation_volume_Å3": {"HSE06": 15.6, "DD-r²SCAN": 15.4, "r²SCAN": 15.6}, "relaxation_volume_with_the_Fermi_level_at_the_conduction_band_Å3": {"HSE06": 8.6, "DD-r²SCAN": 8.4, "r²SCAN": 8.8}, "slopes_of_the_formation_energy": {"meV_per_%_of_biaxial_strain": {"(0 0 1)": {"HSE06": -383, "DD-r²SCAN": -395, "r²SCAN": -384}}, "meV_per_%_of_strain_under_uniaxial_stress": {"[1 0 0], [1 1 0]": {"HSE06": -135, "DD-r²SCAN": -140, "r²SCAN": -137}, "[0 1 0]": {"HSE06": -137, "DD-r²SCAN": -142, "r²SCAN": -138}}}}, {"charge": -2, "net_spin_μB": 0, "structure_in_HSE06": {"point_group_within_0.1_Å": "m", "in_words": "One Hf has 3 N at 2.01 to 2.13 Å, 1 N at 2.29 Å and 1 Ge at 2.48 Å, and lies 0.37 Å from a site of Al, which in the perfect crystal has 4 neighbours at a mean 1.89 Å. One Ge has 3 N at 2.00 to 2.09 Å and 1 Hf at 2.48 Å, and lies 0.25 Å from a site of Al, which in the perfect crystal has 4 neighbours at a mean 1.89 Å. One N lies between the sites, with 2 Al at 1.78 Å, 1 Al at 1.95 Å and 1 Hf at 2.01 Å. A site of N, which in the perfect crystal has 4 neighbours at a mean 1.89 Å, is empty, with 1 Hf at 1.61 Å, 1 Ge at 1.81 Å and 2 Al at 2.05 Å from its middle. The host's other largest moves are N by 0.30 Å.", "nearest_atoms_Å": ["Ge 0.13 0.07 -1.64", "N 0.60 0.35 1.06", "Hf -1.05 -0.61 0.43", "Al 2.00 -0.74 0.89", "Al 0.35 2.10 0.89", "Al 0.38 0.22 3.00", "N -1.43 -0.83 -2.53", "N 1.91 -0.68 -2.43", "N 0.36 2.00 -2.43", "N -2.97 0.27 0.10", "N -1.25 -2.70 0.10", "N -1.27 -0.73 2.71"]}, "Bader_charges_and_volumes_in_HSE06": "Hf +1.96 e and 12.2 Å³; Ge +0.51 e and 15.3 Å³; N -2.30 e and 14.0 Å³", "elastic_dipole_eV": {"HSE06": [29.9, 29.0, 13.6, 1.8, 3.1, 0.7], "DD-r²SCAN": [30.7, 29.8, 14.3, 2.0, 3.4, 0.7], "r²SCAN": [29.7, 28.7, 13.3, 1.8, 3.2, 0.8]}, "relaxation_volume_Å3": {"HSE06": 17.8, "DD-r²SCAN": 17.6, "r²SCAN": 17.8}, "relaxation_volume_with_the_Fermi_level_at_the_conduction_band_Å3": {"HSE06": 3.8, "DD-r²SCAN": 3.6, "r²SCAN": 4.3}, "slopes_of_the_formation_energy": {"meV_per_%_of_biaxial_strain": {"(0 0 1)": {"HSE06": -510, "DD-r²SCAN": -524, "r²SCAN": -511}}, "meV_per_%_of_strain_under_uniaxial_stress": {"[1 0 0], [1 1 0]": {"HSE06": -187, "DD-r²SCAN": -192, "r²SCAN": -188}, "[0 1 0]": {"HSE06": -170, "DD-r²SCAN": -176, "r²SCAN": -170}}}}], "levels": [{"transition": "(0/-1)", "above_the_valence_band_eV": {"HSE06": 4.72, "DD-r²SCAN": 5.26, "r²SCAN": 4.13}, "growth_of_its_distance_from_the_valence_band_meV_per_GPa": {"HSE06": 7, "DD-r²SCAN": 6, "r²SCAN": 6}, "growth_of_its_distance_from_the_conduction_band_meV_per_GPa": {"HSE06": 37, "DD-r²SCAN": 37, "r²SCAN": 36}}, {"transition": "(-1/-2)", "above_the_valence_band_eV": {"HSE06": 5.33, "DD-r²SCAN": 5.99, "r²SCAN": 4.77}, "growth_of_its_distance_from_the_valence_band_meV_per_GPa": {"HSE06": 14, "DD-r²SCAN": 14, "r²SCAN": 14}, "growth_of_its_distance_from_the_conduction_band_meV_per_GPa": {"HSE06": 30, "DD-r²SCAN": 30, "r²SCAN": 28}}], "agreement_of_the_methods": "Each of the defect's volumes and slopes has 3 methods. Of the 18 that aren't close to zero, they agree on every sign, and their range is a median 3% of the largest size. They agree on the order of the charges' volumes.", "series_in_HSE06": {"hydrostatic_pressure": {"volume_change_%": [-1.5, 0.0, 1.5], "pressure_GPa": [3.27, 0.0, -3.08], "band_gap_eV": [5.761, 5.623, 5.485], "charge_0": {"change_in_formation_energy_meV": [291, 0, -284], "mean_distance_from_Hf_to_its_4_nearest_N_Å": [2.048, 2.054, 2.06], "mean_distance_from_Ge_to_its_3_nearest_N_Å": [1.945, 1.956, 1.966]}, "charge_-1": {"change_in_formation_energy_meV": [310, 0, -305], "mean_distance_from_Hf_to_its_4_nearest_N_Å": [2.106, 2.114, 2.121], "mean_distance_from_Ge_to_its_3_nearest_N_Å": [1.982, 1.993, 2.004]}, "charge_-2": {"change_in_formation_energy_meV": [352, 0, -349], "mean_distance_from_Hf_to_its_3_nearest_N_Å": [2.084, 2.091, 2.098], "mean_distance_from_Ge_to_its_3_nearest_N_Å": [2.047, 2.063, 2.079]}, "(0/-1)_above_the_valence_band_eV": [4.738, 4.719, 4.698], "(-1/-2)_above_the_valence_band_eV": [5.375, 5.333, 5.289]}, "biaxial_strain_on_(0 0 1)": {"strain_%": [-2.0, -1.0, 0.0, 1.0, 2.0], "stress_GPa": [-10.51, -5.05, 0.0, 4.65, 8.92], "volume_change_per_unit_strain": 1.42, "band_gap_eV": [6.014, 5.84, 5.623, 5.405, 5.189], "rise_of_the_valence_top_beyond_its_mean_slope_meV": [28, -2, 0, -4, -15], "charge_0": {"change_in_formation_energy_meV": [472, 238, 0, -241, -486], "mean_distance_from_Hf_to_its_4_nearest_N_Å": [2.037, 2.045, 2.054, 2.063, 2.073], "mean_distance_from_Ge_to_its_3_nearest_N_Å": [1.929, 1.942, 1.956, 1.97, 1.986]}, "charge_-1": {"change_in_formation_energy_meV": [727, 382, 0, -381, -760], "mean_distance_from_Hf_to_its_4_nearest_N_Å": [2.095, 2.104, 2.114, 2.123, 2.134], "mean_distance_from_Ge_to_its_3_nearest_N_Å": [1.961, 1.976, 1.993, 2.011, 2.03]}, "charge_-2": {"change_in_formation_energy_meV": [936, 508, 0, -509, -1018], "mean_distance_from_Hf_to_its_3_nearest_N_Å": [2.064, 2.078, 2.091, 2.105, 2.119], "mean_distance_from_Ge_to_its_3_nearest_N_Å": [2.018, 2.039, 2.063, 2.089, 2.12]}, "(0/-1)_above_the_valence_band_eV": [4.974, 4.863, 4.719, 4.578, 4.444], "(-1/-2)_above_the_valence_band_eV": [5.542, 5.458, 5.333, 5.206, 5.076]}, "uniaxial_stress_along_[1 0 0]_unless_another_is_named": {"strain_%": [-1.0, 0.0, 1.0], "stress_GPa": [-3.53, 0.0, 3.35], "volume_change_per_unit_strain": 0.51, "band_gap_eV": [5.698, 5.623, 5.544], "charge_0": {"direction": ["[1 0 0]", null, "[0 1 0]"], "change_in_formation_energy_meV": [74, 0, -102], "mean_distance_from_Hf_to_its_4_nearest_N_Å": [2.051, 2.054, 2.058], "mean_distance_from_Ge_to_its_3_nearest_N_Å": [1.95, 1.956, 1.96]}, "charge_-1": {"direction": ["[1 0 0]", null, "[0 1 0]"], "change_in_formation_energy_meV": [131, 0, -140], "mean_distance_from_Hf_to_its_4_nearest_N_Å": [2.111, 2.114, 2.118], "mean_distance_from_Ge_to_its_3_nearest_N_Å": [1.986, 1.993, 1.998]}, "charge_-2": {"direction": ["[0 1 0]", null, "[1 0 0]"], "change_in_formation_energy_meV": [164, 0, -195], "mean_distance_from_Hf_to_its_3_nearest_N_Å": [2.085, 2.091, 2.095], "mean_distance_from_Ge_to_its_3_nearest_N_Å": [2.057, 2.063, 2.079]}, "(0/-1)_above_the_valence_band_eV": [4.775, 4.719, 4.68], "(-1/-2)_above_the_valence_band_eV": [5.367, 5.333, 5.278]}}, "run_times": ["HSE06 relaxation and search for lower states of the perfect supercell, in the DFT code (300 atoms): 30 s on one H100.", "HSE06 relaxation and search for lower states, in the DFT code, 3 runs (300 atoms): 34 to 42 s each on one H100.", "HSE06 relaxations and searches for lower states under strain of the perfect supercell, in the DFT code, 4 runs (300 atoms): 50 to 97 s each on one H200.", "HSE06 relaxations and searches for lower states under strain, in the DFT code, 3 runs (300 atoms): 198 to 248 s each on one H100.", "DD-r²SCAN relaxation and search for lower states of the perfect supercell, in the DFT code (300 atoms): 43 s on one H200.", "DD-r²SCAN relaxation and search for lower states, in the DFT code, 3 runs (300 atoms): 55 to 73 s each on one H100.", "r²SCAN relaxation and search for lower states of the perfect supercell, in the DFT code (300 atoms): 66 s on 16 vCPUs (AMD EPYC).", "r²SCAN relaxation and search for lower states, in the DFT code, 3 runs (300 atoms): 230 to 325 s each on 16 vCPUs (AMD EPYC 9755, Intel Xeon 6975P-C)."]}